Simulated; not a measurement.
{"formula": "BaAgCmSe3", "space_group": "Cmcm", "property": "magnetic ordering temperature, exchange couplings and magnons", "method": {"name": "r²SCAN+rVV10 fit to collinear orders' energies, with a classical Monte Carlo", "program": "The DFT code and UppASD 6.0.2", "known_error": "Our tests had too few crystals with such spins to give its error."}, "notes": ["The couplings are from the energies of collinear orders, with the relaxed crystal held. 12 runs were made, in cells of up to 24 atoms. The k-meshes have 16 to 48 points.", "The Curie–Weiss temperature is much rougher than an ordering temperature, and can have the wrong sign where couplings compete.", "With the same couplings, quantum spins S would have mean-field and Curie–Weiss temperatures (S + 1)/S times as large as these classical ones.", "The remaining notes are on the crystal's structure and ground state.", "Nearly all the compounds of Cm from which the hull is built are copies of like elements' compounds, so a missing competing phase is likelier than usual.", "The gap in r²SCAN+rVV10 is typically 20 to 30% too narrow, by our tests.", "With spin–orbit coupling a gap in r²SCAN+rVV10 is usually too narrow, so it needn't be nearer the real one than the gap without.", "r²SCAN+rVV10 can choose the wrong magnetic order, or give one to a crystal that really has none."], "caution": "Some of these results are doubtful; see the notes after them.", "values": {"neel_temperature_K": null}, "structure": {"cell": {"a": 4.296, "b": 14.134, "c": 10.801}, "sites": [["Ag", "4c", 0, 0.4697, 0.25], ["Ba", "4c", 0, 0.7502, 0.25], ["Cm", "4a", 0, 0, 0], ["Se", "4c", 0, 0.0799, 0.25], ["Se", "8f", 0, 0.3614, 0.0532]], "relaxed_in": "r²SCAN+rVV10", "starting_structure": "a guess, made by putting other elements into another crystal's structure, with its cell estimated from like compounds, by learned potentials and a fit to DFT's volumes"}, "ground_state": {"method": "r²SCAN+rVV10", "program": "dft", "energy_above_hull_meV_per_atom": 0, "magnetic_order": "antiferromagnetic"}, "notes_on_the_results": {"notes": ["Because of the f moments of Cm, none of the figures below is given as a value.", "They are fitted to E = −Σ J e·e over pairs of unit vectors, so a positive J favours parallel spins. There are 4 couplings, out to 7.4 Å, which take in those of longer bonds. The model lacks a coupling between spins two steps apart along a row of neighbours, at 8.6 Å, which no order in a merely doubled cell can show. The fit misses the energies by 0.07 meV per spin, where those energies span 3.5 meV per spin. So large a misfit could hide weak couplings that matter, so the results are rough. The spins are Cm 7.0 μB, by the orders' net moments. Spin–orbit coupling is left out, and the functional describes the f moments of Cm badly, so what follows may be far from the truth.", "The chief couplings in meV, each with the first atom's number of such neighbours and how their spins lie: Cm–Cm −1.19 (2 at 4.30 Å, opposed), −0.50 (2 at 5.40 Å, opposed), −0.17 (4 at 6.90 Å, parallel), −0.05 (4 at 7.39 Å, half opposed).", "All of one atom's couplings add up to: Cm +2.71 meV. In such a sum each counts as positive where it favours this order. In the model, parallel spins lie 3.5 meV per spin above this order, with the structure held.", "This order isn't quite stable in the model, but cooling it in UppASD finds nothing that is lower by a thousandth of its energy.", "In a classical Monte Carlo (UppASD) it orders at 1.7 K, against 10 K in mean field. In one direction the order has next to no stiffness, so the Monte Carlo's figure depends much on the shape of the sample that was simulated, and isn't given as a value. The Curie–Weiss temperature is −16 K for these classical spins.", "Magnons, by UppASD's linear spin-wave theory without anisotropy: their band is 0.80 meV wide, and long waves travel at 0.46 km/s in the fastest direction. The long waves' speed in the slowest direction couldn't be settled.", "The remaining notes are on the crystal's structure and ground state.", "The ground state's band edges weren't searched for again with spin–orbit coupling, so its gap with that may be too wide."]}, "run_times": {"this_property": ["r²SCAN+rVV10 single point, 11 runs (spin-polarised): from 29 s (12 atoms, 48 k-points) to 1.9 min (24 atoms, 20 k-points) on 16 vCPUs, summing to 13 min.", "r²SCAN+rVV10 single point (12 atoms, 48 k-points, spin-polarised): 1.7 min on 4 vCPUs (Intel Xeon).", "UppASD, classical Heisenberg Monte Carlo temperature scan with the model's ground state and spin waves (4 spins and 24 couplings per cell, supercells of some thousands of spins): 31 s on 16 vCPUs (AMD EPYC).", "Together these used 3.7 vCPU-hours."]}}